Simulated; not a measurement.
{"material": "F-43m TiCoSb(110) on Pmc2₁ ScAlN₂(010) [wurtzite (10-10)]", "family": "junctions of semiconductors and insulators", "design": {"substrate": "ScAlN2", "film": "TiCoSb", "fit": 1}, "method": "One abrupt interface between two stoichiometric slabs in vacuum, at 0 K, with the film strained to the substrate. Indices are on the axes of each space group's standard setting. Each crystal was relaxed beforehand in r²SCAN+rVV10 in VASP. The learned potential PET-MAD ranked its faces and endings, and with D3 chose the arrangement, and but for magnetic metals and some other magnets set the film's thinning and inner displacements and each slab's far face, which DFT holds as they are. r²SCAN+rVV10 in our DFT code (PAW, 480 eV, dipole correction) relaxed up to 6 Å on each side of the interface, and the same atoms of each slab alone, for up to three pairs of endings. The values are those of the pair with the highest work of separation less the cost of its two cuts, which is the potential's less what the bare slabs gain in DFT. Band edges are those of the unstrained bulk crystals in HSE06, plus any spin–orbit shift from r²SCAN in VASP, lined up by the atoms' potentials in each slab's middle, and followed to the interface along any field there.", "check_against_measurements": {"summary": "The valence offsets were compared with published measurements on 103 pairs, whatever face was measured, and the conduction offsets on 40, many of them derived from measured gaps. They were 0.91 and 0.93 eV off (root mean square). Half of the valence offsets were within 0.38 eV, but 19 missed by over 1 eV, and the worst by 3.9 eV. Sorted afterwards, those with a face that is said to be made neutral by a partly filled plane, or with a warning of a field, did no better than predicting no change, and those with a gap of over 6 eV were about 1.2 eV off. The work and the dipole are unchecked. About a fifth of the library was added after this comparison: most of its magnets, ordered alloys and semimetals, every crystal of over 24 atoms, and those with Pr, Nd or a noble gas.", "properties": {"valence offset": {"bar": "missed, with a mean error in a change of 0.92 eV, against a bar of 0.35 and 1.76 for predicting no change", "least_change_taken_as_resolved": "0.95 eV"}, "conduction offset": {"bar": "missed, with a mean error in a change of 0.70 eV, against a bar of 0.35 and 1.42 for predicting no change", "least_change_taken_as_resolved": "0.95 eV"}}}, "known_limit": "Our DFT code often warns that a k-mesh, which is shifted off Γ, lacks the crystal's symmetry. For 107 bulk crystals with that warning, the HSE06 gaps were within 0.1 eV of VASP's. Its effect on the slabs is untested.", "warnings": ["Under this face, ScAlN₂'s ordered cell has planes with unlike shares of Sc and Al, where a random alloy's are alike. So its bare levels and the values belong to this ordering and ending, and needn't be the alloy's.", "ScAlN₂ is a small ordered cell, which stands for a crystal whose mixed atoms are usually disordered. Its gap and band edges may differ from a random one's by a few tenths of an eV.", "Nothing tests how far the two crystals would react in time, or whether this interface could be grown. Other faces, endings or oxygen contents can give very different values."], "caution": "Some of these results are doubtful; see the notes after them.", "substrate": {"formula": "ScAlN2", "space_group": "Pmc2_1", "lattice_lengths_A": [3.322, 5.916, 4.934], "face": "(010)", "cells_in_the_ending": 1, "outer_planes_before_relaxing": "ScN, AlN at 1.0 Å, AlN at 2.8 Å", "on_the_relaxed_bare_face": "each element's outermost atom lies at a depth of 0.0 Å for Sc, 0.0 Å for N and 0.9 Å for Al", "hse06_gap_eV": 4.21, "r2scan_rvv10_gap_without_spin_orbit_coupling_eV": 3.37, "spin_orbit_coupling_included": false, "bare_ionisation_energy_eV": 4.51, "bare_electron_affinity_eV": 0.3}, "film": {"formula": "TiCoSb", "space_group": "F-43m", "lattice_lengths_A": [5.84, 5.84, 5.84], "face": "(110)", "cells_in_the_ending": 1, "outer_planes_before_relaxing": "TiCoSb, TiCoSb at 2.1 Å", "on_the_relaxed_bare_face": "each element's outermost atom lies at a depth of 0.0 Å for Sb, 0.3 Å for Ti and 0.4 Å for Co", "note": "The lattice lengths are the unstrained crystal's, and the bare levels the strained film's.", "hse06_gap_eV": 1.4, "r2scan_rvv10_gap_without_spin_orbit_coupling_eV": 1.21, "spin_orbit_coupling_included": true, "bare_ionisation_energy_eV": 4.85, "bare_electron_affinity_eV": 3.45}, "fit": "2 cells of TiCoSb(110) on 3 of ScAlN₂(010), with [001] along [10-1], in 49.2 Å² and 162 atoms; the film is strained by +3.5% and −1.5% in the plane and −0.5% along its normal", "values": {"valence_offset_eV": 1.66, "conduction_offset_eV": -1.15, "work_of_separation_J_per_m2": 1.97, "shortest_distance_across_A": 1.94, "interface_dipole_eV": 2.0, "alignment": "straddling (type I), with the lower conduction edge in TiCoSb and the higher valence edge in TiCoSb"}, "standard_errors": {}, "definitions": {"valence_offset_eV": "The film's valence edge less the substrate's.", "conduction_offset_eV": "The film's conduction edge less the substrate's.", "work_of_separation_J_per_m2": "The energy to part the interface into two relaxed slabs, with the film still strained.", "shortest_distance_across_A": "The shortest distance between an atom of the substrate and one of the film.", "interface_dipole_eV": "How far joining raises the film's levels against the substrate's, from where a common vacuum level puts them."}, "search": ["the learned potential PET-MAD, with D3's dispersion, relaxed 32 placings, and has a work of separation of 2.26 J/m² for this one", "ScAlN₂ ends, before relaxing and in one cell of its face, in ScN, AlN at 1.0 Å, AlN at 2.8 Å", "TiCoSb ends, before relaxing and in one cell of its face, in TiCoSb, TiCoSb at 2.1 Å", "ScAlN₂'s indices are on its ordered cell's axes, and its (010) is the (10-10) face of its parent wurtzite"], "other_endings": [], "bonding": "shortest distance across 1.94 Å (Ti–N, the film's atom first); contacts within 1.17 times their covalent radii and 0.7 Å of both atoms' shortest: Ti–N 4.1 per nm² at 1.94–2.04 Å, Co–N 2.0 per nm² at 2.30 Å, Co–Sc 4.1 per nm² at 2.68–2.82 Å, Sb–Sc 8.1 per nm² at 2.92–3.29 Å", "structure": {"cell_A": [[3.322, 4.934, 0.0], [-6.643, 4.934, 0.0], [0.0, 0.0, 57.6]], "symbols": "Sc N Al N N Al N Sc Sc N Al N N Al N Sc Sc N Al N N Al N Sc Sc N Al N N Al N Sc Sc N Al N N Al N Sc Sc N Al N N Al N Sc Sc N Al N N Al N Sc Sc N Al N N Al N Sc Sc N Al N N Al N Sc Sc N Al N N Al N Sc Sc N Al N N Al N Sc Sc N Al N N Al N Sc Ti Co Sb Ti Co Sb Ti Co Sb Ti Co Sb Ti Co Sb Ti Co Sb Ti Co Sb Ti Co Sb Ti Co Sb Ti Co Sb Ti Co Sb Ti Co Sb Ti Co Sb Ti Co Sb Ti Co Sb Ti Co Sb Ti Co Sb Ti Co Sb Ti Co Sb Ti Co Sb Ti Co Sb Ti Co Sb", "substrate_atoms": 96, "positions_from_the_learned_potential_A": [[-3.33, 4.9, 6.62], [-3.33, 7.8, 6.64], [-1.67, 7.37, 7.48], [-1.67, 5.45, 7.63], [-1.67, 7.9, 9.3], [-4.99, 4.84, 9.42], [-3.33, 5.24, 10.32], [-3.33, 7.41, 10.37], [-3.32, 4.94, 12.44], [-3.32, 7.71, 12.49], [-1.66, 7.31, 13.41], [-1.66, 5.43, 13.53], [-1.66, 7.9, 15.18], [-4.98, 4.84, 15.3], [-3.32, 5.24, 16.23], [-3.32, 7.4, 16.28], [-3.32, 4.94, 18.35], [-3.32, 7.71, 18.4], [-1.66, 7.31, 19.33], [-1.66, 5.43, 19.45], [-1.66, 7.9, 21.1], [-4.98, 4.84, 21.22], [-3.32, 5.24, 22.15], [-3.32, 7.4, 22.19], [-3.29, 4.94, 24.25], [-3.29, 7.72, 24.32], [-1.62, 7.32, 25.23], [-1.64, 5.43, 25.4], [-1.53, 7.99, 26.97], [-4.88, 4.95, 27.09], [-3.29, 5.53, 28.01], [-3.26, 7.78, 27.98], [-3.33, 9.84, 6.62], [-0.01, 2.86, 6.64], [-4.99, 7.37, 7.48], [-4.99, 5.45, 7.63], [1.66, 2.97, 9.3], [1.66, 4.84, 9.42], [-0.0, 0.31, 10.32], [-0.0, 2.47, 10.37], [-0.0, 0.0, 12.44], [-0.0, 2.77, 12.49], [-4.98, 7.31, 13.41], [-4.98, 5.43, 13.53], [1.66, 2.96, 15.18], [1.66, 4.84, 15.3], [-0.0, 0.31, 16.23], [-0.0, 2.47, 16.28], [-0.0, 0.0, 18.35], [-0.0, 2.77, 18.4], [-4.98, 7.31, 19.33], [-4.98, 5.43, 19.45], [1.66, 2.96, 21.1], [1.66, 4.84, 21.22], [-0.0, 0.31, 22.15], [-0.0, 2.47, 22.19], [0.01, 0.01, 24.26], [-0.02, 2.77, 24.31], [-4.97, 7.33, 25.18], [-4.96, 5.47, 25.31], [1.63, 2.99, 26.95], [1.61, 4.84, 27.13], [0.06, 0.25, 28.01], [-0.03, 2.35, 27.94], [-0.01, 4.9, 6.62], [-3.33, 2.86, 6.64], [-1.67, 2.43, 7.48], [1.65, 5.45, 7.63], [-1.67, 2.97, 9.3], [-1.67, 4.84, 9.42], [-0.0, 5.24, 10.32], [-3.33, 2.47, 10.37], [-0.0, 4.94, 12.44], [-3.32, 2.77, 12.49], [-1.66, 2.38, 13.41], [1.66, 5.43, 13.53], [-1.66, 2.96, 15.18], [-1.66, 4.84, 15.3], [-0.0, 5.24, 16.23], [-3.32, 2.47, 16.28], [-0.0, 4.94, 18.35], [-3.32, 2.77, 18.4], [-1.66, 2.38, 19.33], [1.66, 5.43, 19.45], [-1.66, 2.96, 21.1], [-1.66, 4.84, 21.22], [-0.0, 5.24, 22.15], [-3.32, 2.47, 22.19], [-0.01, 4.93, 24.26], [-3.32, 2.78, 24.29], [-1.69, 2.37, 25.2], [1.65, 5.43, 25.37], [-1.75, 2.91, 26.99], [-1.73, 4.79, 27.16], [-0.08, 5.04, 28.19], [-0.0, 7.27, 28.17], [-3.52, 5.8, 50.67], [-5.98, 5.77, 50.63], [-1.88, 8.25, 50.98], [-3.45, 9.56, 48.84], [-2.64, 7.03, 48.77], [-5.14, 7.1, 48.72], [-3.47, 5.85, 46.7], [-5.93, 5.83, 46.69], [-1.81, 8.32, 46.74], [-3.46, 9.56, 44.68], [-2.61, 7.07, 44.68], [-5.13, 7.1, 44.68], [-3.46, 5.86, 42.62], [-5.93, 5.84, 42.62], [-1.81, 8.33, 42.62], [-3.46, 9.56, 40.57], [-2.61, 7.07, 40.57], [-5.13, 7.1, 40.57], [-3.46, 5.86, 38.51], [-5.93, 5.84, 38.51], [-1.81, 8.33, 38.51], [-3.46, 9.56, 36.46], [-2.61, 7.07, 36.46], [-5.13, 7.1, 36.46], [-3.5, 5.91, 34.41], [-5.92, 5.86, 34.36], [-1.81, 8.36, 34.45], [-3.46, 9.46, 32.38], [-2.68, 7.08, 32.5], [-5.18, 7.03, 32.12], [-3.45, 5.5, 29.93], [-5.9, 5.57, 30.02], [-1.79, 8.1, 30.44], [-0.19, 3.33, 50.67], [-2.65, 3.31, 50.63], [1.44, 5.79, 50.98], [-0.13, 7.09, 48.84], [0.68, 4.56, 48.77], [-1.82, 4.63, 48.72], [-0.14, 3.39, 46.7], [-2.61, 3.36, 46.69], [1.51, 5.86, 46.74], [-0.14, 7.09, 44.68], [0.71, 4.6, 44.68], [-1.81, 4.63, 44.68], [-0.14, 3.39, 42.62], [-2.61, 3.37, 42.62], [1.51, 5.86, 42.62], [-0.14, 7.09, 40.57], [0.71, 4.6, 40.57], [-1.81, 4.63, 40.57], [-0.14, 3.39, 38.51], [-2.61, 3.37, 38.51], [1.51, 5.86, 38.51], [-0.14, 7.09, 36.46], [0.71, 4.6, 36.46], [-1.81, 4.63, 36.46], [-0.09, 3.38, 34.37], [-2.61, 3.34, 34.45], [1.54, 5.85, 34.44], [-0.12, 7.09, 32.48], [0.72, 4.63, 32.38], [-1.84, 4.7, 32.47], [-0.35, 4.33, 30.08], [-2.54, 3.48, 30.43], [-1.56, 1.26, 30.63]], "relaxed_positions_A": [[-3.33, 4.9, 6.62], [-3.33, 7.8, 6.64], [-1.67, 7.37, 7.48], [-1.67, 5.45, 7.63], [-1.67, 7.9, 9.3], [-4.99, 4.84, 9.42], [-3.33, 5.24, 10.32], [-3.33, 7.41, 10.37], [-3.32, 4.94, 12.44], [-3.32, 7.71, 12.49], [-1.66, 7.31, 13.41], [-1.66, 5.43, 13.53], [-1.66, 7.9, 15.18], [-4.98, 4.84, 15.3], [-3.32, 5.24, 16.23], [-3.32, 7.4, 16.28], [-3.32, 4.94, 18.35], [-3.32, 7.71, 18.4], [-1.66, 7.31, 19.33], [-1.66, 5.43, 19.45], [-1.66, 7.9, 21.1], [-4.98, 4.84, 21.22], [-3.32, 5.24, 22.15], [-3.32, 7.4, 22.19], [-3.31, 4.94, 24.26], [-3.31, 7.72, 24.31], [-1.64, 7.31, 25.25], [-1.66, 5.42, 25.41], [-1.56, 7.98, 26.98], [-4.9, 4.94, 27.11], [-3.31, 5.52, 28.03], [-3.29, 7.79, 28.01], [-3.33, 9.84, 6.62], [-0.01, 2.86, 6.64], [-4.99, 7.37, 7.48], [-4.99, 5.45, 7.63], [1.66, 2.97, 9.3], [1.66, 4.84, 9.42], [-0.0, 0.31, 10.32], [-0.0, 2.47, 10.37], [0.0, 0.0, 12.44], [0.0, 2.77, 12.49], [-4.98, 7.31, 13.41], [-4.98, 5.43, 13.53], [1.66, 2.96, 15.18], [1.66, 4.84, 15.3], [0.0, 0.31, 16.23], [0.0, 2.47, 16.28], [0.0, 0.0, 18.35], [0.0, 2.77, 18.4], [-4.98, 7.31, 19.33], [-4.98, 5.43, 19.45], [1.66, 2.96, 21.1], [1.66, 4.84, 21.22], [0.0, 0.31, 22.15], [0.0, 2.47, 22.19], [-0.01, 0.01, 24.27], [-0.03, 2.77, 24.3], [-4.99, 7.33, 25.2], [-4.97, 5.46, 25.31], [1.6, 2.97, 26.96], [1.59, 4.83, 27.13], [0.03, 0.24, 27.95], [-0.05, 2.34, 28.0], [-0.01, 4.9, 6.62], [-3.33, 2.86, 6.64], [-1.67, 2.43, 7.48], [1.65, 5.45, 7.63], [-1.67, 2.97, 9.3], [-1.67, 4.84, 9.42], [-0.0, 5.24, 10.32], [-3.33, 2.47, 10.37], [0.0, 4.94, 12.44], [-3.32, 2.77, 12.49], [-1.66, 2.38, 13.41], [1.66, 5.43, 13.53], [-1.66, 2.96, 15.18], [-1.66, 4.84, 15.3], [0.0, 5.24, 16.23], [-3.32, 2.47, 16.28], [0.0, 4.94, 18.35], [-3.32, 2.77, 18.4], [-1.66, 2.38, 19.33], [1.66, 5.43, 19.45], [-1.66, 2.96, 21.1], [-1.66, 4.84, 21.22], [0.0, 5.24, 22.15], [-3.32, 2.47, 22.19], [-0.03, 4.93, 24.27], [-3.33, 2.78, 24.29], [-1.7, 2.37, 25.22], [1.63, 5.42, 25.36], [-1.76, 2.9, 26.99], [-1.74, 4.79, 27.2], [-0.06, 5.07, 28.19], [-0.02, 7.29, 28.18], [-3.49, 5.78, 50.76], [-5.95, 5.76, 50.71], [-1.86, 8.24, 51.06], [-3.43, 9.54, 48.92], [-2.62, 7.01, 48.86], [-5.11, 7.08, 48.81], [-3.44, 5.84, 46.79], [-5.91, 5.81, 46.77], [-1.79, 8.31, 46.83], [-3.43, 9.54, 44.76], [-2.58, 7.05, 44.76], [-5.1, 7.08, 44.76], [-3.43, 5.84, 42.71], [-5.9, 5.82, 42.71], [-1.78, 8.31, 42.71], [-3.43, 9.54, 40.65], [-2.58, 7.05, 40.65], [-5.1, 7.08, 40.65], [-3.43, 5.84, 38.6], [-5.9, 5.82, 38.6], [-1.78, 8.31, 38.6], [-3.43, 9.54, 36.54], [-2.58, 7.05, 36.54], [-5.1, 7.08, 36.54], [-3.47, 5.88, 34.48], [-5.9, 5.84, 34.43], [-1.78, 8.34, 34.53], [-3.43, 9.45, 32.45], [-2.63, 7.06, 32.55], [-5.14, 7.04, 32.2], [-3.42, 5.5, 29.97], [-5.87, 5.58, 30.09], [-1.77, 8.11, 30.48], [-0.17, 3.31, 50.76], [-2.63, 3.29, 50.71], [1.47, 5.77, 51.06], [-0.11, 7.07, 48.92], [0.7, 4.54, 48.86], [-1.79, 4.62, 48.81], [-0.12, 3.37, 46.79], [-2.59, 3.35, 46.77], [1.53, 5.84, 46.83], [-0.11, 7.08, 44.76], [0.74, 4.59, 44.76], [-1.78, 4.61, 44.76], [-0.11, 3.38, 42.71], [-2.58, 3.35, 42.71], [1.54, 5.85, 42.71], [-0.11, 7.08, 40.65], [0.74, 4.59, 40.65], [-1.78, 4.61, 40.65], [-0.11, 3.38, 38.6], [-2.58, 3.35, 38.6], [1.54, 5.85, 38.6], [-0.11, 7.08, 36.54], [0.74, 4.59, 36.54], [-1.78, 4.61, 36.54], [-0.06, 3.35, 34.44], [-2.59, 3.33, 34.51], [1.56, 5.84, 34.52], [-0.12, 7.06, 32.54], [0.75, 4.63, 32.45], [-1.81, 4.66, 32.52], [-0.33, 4.38, 30.1], [-2.48, 3.43, 30.47], [-1.53, 1.23, 30.68]], "largest_force_eV_per_A": 0.05}, "notes_on_the_results": {"warnings": ["Alone, the slab of TiCoSb has states deep in its gap, as a face that isn't fully reconstructed does. Its bare levels, the dipole and the work may therefore be far from a real surface's, and so may the line-up where the crystals hardly bond."]}, "run_times": ["structure search with the learned potential PET-MAD and D3 (162 atoms): 183 s on 16 vCPUs (Intel Xeon).", "r²SCAN+rVV10 potentials and edges of a bulk crystal in our DFT code, 2 runs (3 to 8 atoms): 4 to 10 s each on 16 vCPUs (AMD EPYC, Intel Xeon).", "HSE06 band edges of a bulk crystal in our DFT code, 2 runs (3 to 8 atoms): 5 to 9 s each on 16 vCPUs (AMD EPYC).", "r²SCAN+rVV10 relaxation of a slab in our DFT code, 3 runs (66 to 162 atoms): 84 to 679 s each on 16 vCPUs (AMD EPYC, Intel Xeon).", "r²SCAN+rVV10 single point of a slab in our DFT code, 3 runs (66 to 162 atoms): 44 to 343 s each on 16 vCPUs (AMD EPYC, Intel Xeon)."]}